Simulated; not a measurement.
{"subject": "Segregation of F to the Σ19 (116)[1-10] symmetric tilt boundary of Mo (bcc)", "series": ["Guests at the Σ19 (116)[1-10] symmetric tilt boundary of Mo (bcc), in which the guest changes", "F at the grain boundaries of Mo (bcc), in which the boundary changes", "F at the Σ19 (116)[1-10] symmetric tilt boundary of bcc metals, in which the host changes"], "method": "Plane-wave PAW r²SCAN, at a cutoff of 570 eV, with no spin–orbit coupling, zero-point energy or entropy. The periodic cell has 108 sites and one guest for every 0.61 nm² of the boundary, 8.2 Å from its images. Its size is fixed, and its second boundary, whose atoms are held, is 14.1 Å away. The learned potential PET-MAD proposed forms at the boundary from 78 starts. r²SCAN relaxed 9 of those forms, mostly the likeliest to be lowest. The perfect crystal, in a cell of 128 sites, was searched likewise. The starts had the guest both on sites and in holes, and an atom that it replaces goes to the perfect crystal. A guest beside a vacancy wasn't tried, and a large one may lie lower there. Relaxations ran to 0.015 eV/Å, looser than the program's default, on 6 k-points with a Gaussian smearing of 0.25 eV. Each energy is a single point on 32 k-points, at a smearing of 0.15 eV, with a search for lower electronic states, extrapolated to no smearing. In those the program solves a few k-points and interpolates to the rest, which isn't its default, and the search's trials take a coarser mesh. The other cells' meshes are about as dense. The other methods are such single points on r²SCAN's lowest structures, scaled to their own volume of Mo: PBEsol (510 eV, lengths × 0.9932) and RPBE (510 eV, lengths × 1.008). Neighbours are an element's atoms up to 1.25 times as far as its nearest. A segregation energy is a form's energy less that of the guest's lowest form in the perfect crystal, so a negative one means that the boundary binds it. Whether the guest would dissolve or precipitate isn't tested.", "known_errors": "In our tests on 14 cases in metals, twice the area moved the lowest segregation energy by 0.04 eV on average (6% of the mean size, and at most 0.20 eV), and the change in the work of separation by 0.05 eV on average (5% of the mean size, and at most 0.39 eV). Harder searches on other potentials found a form over 0.05 eV lower, in the bulk or at the boundary, in none of 40 random cases, and on the faces in 1 of 40.", "lab_check": "This sort missed its lab check, of segregation energies in metals. Differences between guests' enthalpies in one metal were off by 0.43 eV, or 139% of their measured size. The median of three of our higher-energy boundaries stood for a polycrystal. Ours is the lowest site's energy at 0 K, while a measurement is made hot, and averages over many sites.", "clean_boundary": {"method": "r²SCAN", "crystal": "bcc", "sigma": 19, "disorientation_deg": 26.53, "energy_J_m2": 2.155, "excess_volume_A": 0.3, "work_of_separation_J_m2": 4.65, "roomiest_hole_radius_A": 2.23, "roomiest_hole_radius_in_the_bulk_A": 1.76, "repeat_in_coincidence_cells": 1, "found_by": "A search of 2,052 trials on interatomic potentials, ranked by the learned PET-MAD, varied the grains' slide, the boundary's number of atoms and its repeat, at the crystal's composition. r²SCAN relaxed the lowest candidates, and this is the lowest of those that ended soundly, or the simplest that ties with it. Another form lies within 3% of its energy."}, "in_the_perfect_crystal": [{"form": "in place of Mo", "r²SCAN": {"site_without_the_guest": {"neighbours": "14 Mo at a mean 2.91 Å", "Voronoi_volume_A3": 15.6}, "guest_off_that_site_A": 1.08, "guest_to_neighbours_A": {"Mo": [2.16, 2.32, 2.32, 2.33, 2.33]}, "guest_Voronoi_volume_A3": 14.8, "largest_move_of_the_host_A": 0.09, "guest_Bader_charge_e": -0.79}}, {"form": "interstitial", "r²SCAN": {"nearest_site_of_the_clean_cell_A": 1.76, "guest_to_neighbours_A": {"Mo": [2.03, 2.03, 2.03, 2.03]}, "guest_Voronoi_volume_A3": 11.0, "largest_move_of_the_host_A": 0.28, "guest_Bader_charge_e": -0.82, "above_the_lowest_eV": 0.34}}], "at_the_boundary": [{"form": "interstitial, 0.5 Å from the plane", "such_places_per_nm2": 6.54, "r²SCAN": {"nearest_site_of_the_clean_cell_A": 1.71, "guest_to_neighbours_A": {"Mo": [2.21, 2.31, 2.31, 2.32]}, "guest_Voronoi_volume_A3": 14.7, "largest_move_of_the_host_A": 0.85, "guest_Bader_charge_e": -0.83, "segregation_energy_eV": -3.15}}, {"form": "interstitial, 0.2 Å from the plane", "such_places_per_nm2": 6.54, "r²SCAN": {"nearest_site_of_the_clean_cell_A": 1.77, "guest_to_neighbours_A": {"Mo": [2.11, 2.12, 2.17, 2.19]}, "guest_Voronoi_volume_A3": 14.4, "largest_move_of_the_host_A": 0.36, "guest_Bader_charge_e": -0.81, "segregation_energy_eV": -3.04}}, {"form": "interstitial, 0.5 Å from the plane", "such_places_per_nm2": 6.54, "r²SCAN": {"nearest_site_of_the_clean_cell_A": 1.93, "guest_to_neighbours_A": {"Mo": [2.18, 2.18, 2.18, 2.22, 2.45]}, "guest_Voronoi_volume_A3": 13.7, "largest_move_of_the_host_A": 0.26, "guest_Bader_charge_e": -0.81, "segregation_energy_eV": -2.92}}, {"form": "off its site, 0.4 Å from the plane, with one Mo site left empty 1.6 Å away", "such_places_per_nm2": 3.27, "r²SCAN": {"site_without_the_guest": {"neighbours": "11 Mo at a mean 2.79 Å", "Voronoi_volume_A3": 15.7}, "guest_off_that_site_A": 1.57, "guest_to_neighbours_A": {"Mo": [2.1, 2.16, 2.39, 2.39, 2.61]}, "guest_Voronoi_volume_A3": 15.9, "largest_move_of_the_host_A": 0.25, "guest_Bader_charge_e": -0.81, "segregation_energy_eV": -2.55}}], "lowest_form": {"segregation_energy_eV": {"r²SCAN": -3.15, "PBEsol": -3.07, "RPBE": -2.9}, "agreement": "The methods agree on the sign. In r²SCAN, PBEsol and RPBE the boundary binds the guest. They span 0.25 eV, or 8% of the largest."}, "cohesion": {"method": "The cell is parted at the weakest cut that was found for the clean boundary (others may be as weak) by 13 Å of vacuum, with a dipole correction, and relaxed. The change in the work of separation is the guest's energy on the faces less that in its lowest form at the boundary (Rice and Wang's measure), so a positive one strengthens it and a negative one embrittles it. This is ideal brittle parting, with no plasticity, and it matters only as far as the guest gathers there. r²SCAN relaxed 4 of the potential's forms on the faces.", "lab_check": "This sort passed its lab check, of the sign of a guest's effect on cohesion in metals. Most of those measurements are loose, and the size of the change is unchecked.", "with_the_guest_in_its_lowest_form_on_or_just_under_either_face": {"form": "added, 1.2 Å beyond the outermost plane of a face", "r²SCAN": {"guest_to_neighbours_A": {"Mo": [2.06, 2.15]}, "largest_move_of_the_host_A": 0.12, "guest_Bader_charge_e": -0.73, "change_in_work_function_eV": 0.26, "segregation_energy_eV": -5.72}, "change_in_work_of_separation_eV_per_guest": {"r²SCAN": -2.57, "PBEsol": -2.58, "RPBE": -2.69}, "at_this_coverage": {"r²SCAN": {"J_m2": -0.67, "percent_of_the_clean_work": -14.5}}, "agreement": "The methods agree on the sign. In r²SCAN, PBEsol and RPBE it lowers the work of separation of the boundary. They span 0.12 eV, or 4% of the largest."}, "with_the_guest_left_where_that_cut_finds_it": "the same form"}, "structure": {"about": "The lowest form at the boundary, relaxed in r²SCAN, in Å, from the guest outwards. The boundary is normal to z.", "cell": [[4.456, 6.867, 0.0], [-4.456, 6.867, 0.0], [0.0, 0.0, 28.196]], "atoms": "F 0.00 0.00 0.00; Mo 0.65 2.11 0.01; Mo 0.59 0.18 -2.23; Mo 0.59 0.23 2.22; Mo -2.32 -0.11 -0.02; Mo 0.60 -2.31 1.41; Mo 0.60 -2.37 -1.43; Mo -1.60 -2.68 -0.01; Mo -1.65 2.30 -1.71; Mo -1.65 2.34 1.70; Mo 3.40 -0.12 -0.03; Mo -1.64 -1.93 2.78; Mo -1.64 -1.99 -2.80; Mo 2.81 2.26 -1.68; Mo 2.81 2.30 1.67; Mo -1.64 0.58 3.70; Mo -1.63 0.52 -3.71; Mo 0.59 2.65 -3.23; Mo 0.59 2.71 3.23; Mo 2.82 -1.93 2.79; Mo -3.87 0.18 -2.19; Mo -3.87 0.22 2.19; Mo 2.83 -1.98 -2.82; Mo -1.66 4.21 -0.01; Mo 0.59 -1.57 4.30; Mo 0.59 -1.63 -4.31; Mo 2.80 0.57 3.70; Mo 2.80 0.52 -3.71; Mo 0.58 4.52 -1.39; Mo 0.58 4.57 1.37; Mo 0.60 -4.80 0.02; Mo 0.58 -4.13 3.22; Mo 0.58 -4.19 -3.23; Mo 0.59 0.87 -5.28; Mo 0.59 0.94 5.27; Mo -1.64 3.04 -4.78; Mo -1.64 3.10 4.77; Mo -1.64 -1.23 5.78; Mo -1.64 -1.30 -5.81; Mo -1.64 -3.77 4.76; Mo -1.64 -3.83 -4.77; Mo 2.82 -1.23 5.79; Mo 2.82 -1.30 -5.81; Mo -3.86 0.87 -5.29; Mo 0.59 5.23 -4.31; Mo 0.59 5.29 4.30; Mo -1.64 1.30 6.78; Mo -1.64 1.22 -6.80; Mo 0.59 -3.39 6.30; Mo 0.59 3.40 -6.30; Mo 0.59 -3.47 -6.30; Mo 0.59 3.48 6.30; Mo 0.59 -0.85 7.34; Mo 0.59 -0.94 -7.34; Mo 2.82 1.30 6.77; Mo 2.82 1.22 -6.80; Mo 0.59 -5.93 5.28; Mo -3.87 -0.85 7.34; Mo 0.59 1.58 -8.33; Mo 0.59 1.67 8.32; Mo -1.64 -3.03 7.82; Mo -1.64 -3.11 -7.84; Mo -1.64 3.76 -7.84; Mo -1.64 3.84 7.82; Mo -1.64 -0.49 8.85; Mo -1.64 -0.57 -8.88; Mo 2.82 -0.49 8.85; Mo 2.82 -0.58 -8.89; Mo 0.59 5.93 -7.34; Mo 0.59 -2.65 9.37; Mo 0.59 -2.75 -9.37; Mo 0.59 -5.20 8.33; Mo 0.59 -5.28 -8.34; Mo -1.64 2.01 9.80; Mo -1.64 1.93 -9.84; Mo 0.59 4.12 -9.37; Mo 0.59 4.21 9.37; Mo 2.81 2.01 9.80; Mo 2.82 1.93 -9.84; Mo 0.59 -0.23 -10.42; Mo 0.59 -0.13 10.42; Mo -3.87 -0.22 -10.42; Mo -3.87 -0.13 10.42; Mo -1.64 -2.27 10.89; Mo -1.64 -2.38 -10.91; Mo 2.82 -2.27 10.89; Mo 2.82 -2.38 -10.91; Mo 0.59 2.36 11.30; Mo 0.59 2.27 -11.32; Mo -1.64 0.21 11.96; Mo -1.64 0.13 -12.01; Mo 0.59 -4.50 11.30; Mo 0.59 -4.59 -11.32; Mo 2.82 0.21 11.96; Mo 2.82 0.13 -12.01; Mo 0.59 -1.98 -12.44; Mo 0.59 -1.84 12.50; Mo -1.64 2.73 12.67; Mo -1.64 2.63 -12.76; Mo 0.59 4.89 -12.44; Mo -1.64 -4.14 12.67; Mo 0.59 5.03 12.50; Mo -1.64 -4.24 -12.76; Mo 0.59 0.43 -13.61; Mo -3.87 0.43 -13.61; Mo -1.64 -1.70 14.06; Mo 0.59 2.99 14.05; Mo 2.82 -1.70 14.06; Mo 0.59 -3.88 14.05"}, "run_times": ["relaxations with the learned potential PET-MAD, which propose the guest's sites, 3 runs (108 to 128 atoms): 80 to 206 s each on 16 vCPUs (AMD EPYC).", "r²SCAN relaxation, 18 runs (108 to 129 atoms): 215 to 1,280 s each on 8 vCPUs (AMD EPYC, Intel Xeon).", "r²SCAN relaxation, in which at least one calculation stopped for want of memory: 594 s on 8 vCPUs (AMD EPYC).", "r²SCAN relaxation (129 atoms): 245 s on 16 vCPUs (AMD EPYC).", "r²SCAN single point, with a search for lower electronic states, in the DFT code, 3 runs (128 to 129 atoms): 343 to 412 s each on 16 vCPUs (AMD EPYC).", "PBEsol stresses of the perfect crystal, for its lattice, in the DFT code (1 atoms): 5 s on 16 vCPUs (AMD EPYC).", "PBEsol single point, with a search for lower electronic states, in the DFT code, 6 runs (108 to 128 atoms): 21 to 34 s each on one H200.", "RPBE stresses of the perfect crystal, for its lattice, in the DFT code (1 atoms): 4 s on 16 vCPUs (AMD EPYC).", "RPBE single point, with a search for lower electronic states, in the DFT code, 6 runs (108 to 128 atoms): 18 to 34 s each on one H200.", "r²SCAN single point, with a search for lower electronic states, in the DFT code, 8 runs (108 to 109 atoms): 38 to 72 s each on one H200.", "r²SCAN relaxation, 6 runs (108 to 109 atoms): 16 to 24 s each on one H200."]}